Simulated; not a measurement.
{"material": "I2₁3 Hg₃S₂Cl₂(100) on P-4m2 CdZnTe₂(001) [zincblende (100)]", "family": "junctions of semiconductors and insulators", "design": {"substrate": "CdZnTe2", "film": "Hg3S2Cl2", "fit": 1}, "method": "One abrupt interface between two stoichiometric slabs in vacuum, at 0 K, with the film strained to the substrate. Indices are on the axes of each space group's standard setting. Each crystal was relaxed beforehand in r²SCAN+rVV10 in VASP. The learned potential PET-MAD ranked its faces and endings, and with D3 chose the arrangement, and but for magnetic metals and some other magnets set the film's thinning and inner displacements and each slab's far face, which DFT holds as they are. r²SCAN+rVV10 in our DFT code (PAW, 480 eV, dipole correction) relaxed up to 6 Å on each side of the interface, and the same atoms of each slab alone, for up to three pairs of endings. The values are those of the pair with the highest work of separation less the cost of its two cuts, which is the potential's less what the bare slabs gain in DFT. Band edges are those of the unstrained bulk crystals in HSE06, plus any spin–orbit shift from r²SCAN in VASP, lined up by the atoms' potentials in each slab's middle, and followed to the interface along any field there.", "check_against_measurements": {"summary": "The valence offsets were compared with published measurements on 103 pairs, whatever face was measured, and the conduction offsets on 40, many of them derived from measured gaps. They were 0.91 and 0.93 eV off (root mean square). Half of the valence offsets were within 0.38 eV, but 19 missed by over 1 eV, and the worst by 3.9 eV. Sorted afterwards, those with a face that is said to be made neutral by a partly filled plane, or with a warning of a field, did no better than predicting no change, and those with a gap of over 6 eV were about 1.2 eV off. The work and the dipole are unchecked. About a fifth of the library was added after this comparison: most of its magnets, ordered alloys and semimetals, every crystal of over 24 atoms, and those with Pr, Nd or a noble gas.", "properties": {"valence offset": {"bar": "missed, with a mean error in a change of 0.92 eV, against a bar of 0.35 and 1.76 for predicting no change", "least_change_taken_as_resolved": "0.95 eV"}, "conduction offset": {"bar": "missed, with a mean error in a change of 0.70 eV, against a bar of 0.35 and 1.42 for predicting no change", "least_change_taken_as_resolved": "0.95 eV"}}}, "warnings": ["Under this face, CdZnTe₂'s ordered cell has planes with unlike shares of Cd and Zn, where a random alloy's are alike. So its bare levels and the values belong to this ordering and ending, and needn't be the alloy's.", "CdZnTe₂ is a small ordered cell, which stands for a crystal whose mixed atoms are usually disordered. Its gap and band edges may differ from a random one's by a few tenths of an eV.", "Nothing tests how far the two crystals would react in time, or whether this interface could be grown. Other faces, endings or oxygen contents can give very different values."], "caution": "Some of these results are doubtful; see the notes after them.", "substrate": {"formula": "CdZnTe2", "space_group": "P-4m2", "lattice_lengths_A": [4.431, 4.431, 6.381], "face": "(001)", "cells_in_the_ending": 2, "outer_planes_before_relaxing": "Zn, Te₂ at 1.5 Å", "on_the_relaxed_bare_face": "each element's outermost atom lies at a depth of 0.0 Å for Zn, 0.0 Å for Te and 1.8 Å for Cd", "hse06_gap_eV": 1.53, "r2scan_rvv10_gap_without_spin_orbit_coupling_eV": 1.36, "spin_orbit_coupling_included": true, "bare_ionisation_energy_eV": 5.2, "bare_electron_affinity_eV": 3.67}, "film": {"formula": "Hg3S2Cl2", "space_group": "I2_13", "lattice_lengths_A": [8.973, 8.973, 8.973], "face": "(100)", "cells_in_the_ending": 1, "outer_planes_before_relaxing": "Hg₂Cl₄, Hg at 1.9 Å, Hg₂S₂ at 2.3 Å, S₂ at 2.5 Å", "on_the_relaxed_bare_face": "each element's outermost atom lies at a depth of 0.0 Å for Cl, 0.8 Å for Hg and 2.5 Å for S", "note": "The lattice lengths are the unstrained crystal's, and the bare levels the strained film's.", "hse06_gap_eV": 3.08, "r2scan_rvv10_gap_without_spin_orbit_coupling_eV": 2.38, "spin_orbit_coupling_included": true, "bare_ionisation_energy_eV": 7.74, "bare_electron_affinity_eV": 4.66}, "fit": "1 cell of Hg₃S₂Cl₂(100) on 4 of CdZnTe₂(001), with [001] along [010], in 78.5 Å² and 134 atoms; the film is strained by −1.2% and −1.2% in the plane and +1.9% along its normal", "values": {"valence_offset_eV": -2.19, "conduction_offset_eV": -0.64, "work_of_separation_J_per_m2": 0.8, "shortest_distance_across_A": 2.37, "interface_dipole_eV": 0.36, "alignment": "staggered (type II), with the lower conduction edge in Hg₃S₂Cl₂ and the higher valence edge in CdZnTe₂"}, "standard_errors": {"valence_offset_eV": 0.57, "conduction_offset_eV": 0.57, "interface_dipole_eV": 0.16, "shortest_distance_across_A": 0.04}, "definitions": {"valence_offset_eV": "The film's valence edge less the substrate's.", "conduction_offset_eV": "The film's conduction edge less the substrate's.", "work_of_separation_J_per_m2": "The energy to part the interface into two relaxed slabs, with the film still strained.", "shortest_distance_across_A": "The shortest distance between an atom of the substrate and one of the film.", "interface_dipole_eV": "How far joining raises the film's levels against the substrate's, from where a common vacuum level puts them.", "standard_errors": "Rough allowances for tied endings, a field in a slab, charge in r²SCAN's bands or a semimetal's gap on the k-mesh. They aren't statistical, and leave out the method's own error."}, "search": ["the learned potential PET-MAD, with D3's dispersion, relaxed 32 placings of 2 pairs of endings, and has a work of separation of 0.80 J/m² for this one", "CdZnTe₂(001) is made neutral by a partly filled outer plane, and ends, before relaxing and in 2 cells of its face, in Zn, Te₂ at 1.5 Å", "Hg₃S₂Cl₂ ends, before relaxing and in one cell of its face, in Hg₂Cl₄, Hg at 1.9 Å, Hg₂S₂ at 2.3 Å, S₂ at 2.5 Å", "CdZnTe₂'s indices are on its ordered cell's axes, and its (001) is the (100) face of its parent zincblende", "Hg₃S₂Cl₂ is chiral, and the search may have laid it in either hand"], "other_endings": ["in the same DFT with Hg₃S₂Cl₂ ending in Hg, Hg₂S₂ at 0.4 Å, S₂ at 0.6 Å, Hg at 1.0 Å, which ranks 0.00 J/m² behind: valence offset −1.04 eV, conduction offset +0.51 eV, dipole +0.68 eV and work of separation 0.80 J/m², with a bare ionisation energy of 6.91 eV for Hg₃S₂Cl₂ and S–Zn nearest across (its joined cell's furthest atom, of Hg, moved 1.64 Å; less sure, for a rearranged joined cell, a rearranged bare slab and the start of a reaction or of mixing)", "another pair of endings ties with the first, in this ranking or in the potential's alone, so its values could have come first"], "bonding": "shortest distance across 2.37 Å (Cl–Zn, the film's atom first); contacts within 1.17 times their covalent radii and 0.7 Å of both atoms' shortest: Cl–Zn 5.1 per nm² at 2.37–2.38 Å, Hg–Te 2.5 per nm² at 2.67 Å", "structure": {"cell_A": [[0.0, 8.861, 0.0], [-8.861, 0.0, 0.0], [0.0, 0.0, 60.48]], "symbols": "Zn Te Te Cd Cd Te Te Zn Zn Te Te Cd Cd Te Te Zn Zn Te Te Cd Cd Te Te Zn Zn Te Te Cd Cd Te Te Zn Zn Te Te Cd Cd Te Te Zn Zn Te Te Cd Cd Te Te Zn Zn Te Te Cd Cd Te Te Zn Zn Te Te Cd Cd Te Te Zn Hg S S Hg Hg S S Hg Cl Cl Hg Hg Cl Cl Hg S S Hg Hg S S Hg Cl Cl Hg Hg Cl Cl Hg S S Hg Hg S S Hg Cl Cl Hg Hg Cl Cl Hg S S Hg Hg S S Hg Cl Cl Hg Hg Cl Cl Hg S S Hg Hg S S Hg Cl Cl Hg Hg Cl Cl", "substrate_atoms": 64, "positions_from_the_learned_potential_A": [[-6.64, 2.22, 7.24], [-6.64, 4.67, 7.25], [-2.21, 4.21, 7.25], [-8.85, 8.86, 9.03], [-8.85, 4.43, 9.03], [-0.01, 6.64, 10.77], [-8.85, 2.21, 10.77], [-6.65, 2.22, 12.22], [-6.65, 6.65, 12.22], [-6.65, 4.43, 13.68], [-2.22, 4.43, 13.68], [0.0, 0.0, 15.41], [0.0, 4.43, 15.41], [0.0, 6.65, 17.14], [0.0, 2.22, 17.14], [-6.65, 2.22, 18.6], [-6.65, 6.65, 18.6], [-6.65, 4.43, 20.07], [-2.22, 4.43, 20.07], [0.0, 0.0, 21.79], [0.0, 4.43, 21.79], [0.0, 6.65, 23.52], [0.0, 2.22, 23.52], [-6.65, 2.22, 24.98], [-6.65, 6.65, 24.98], [-6.6, 4.44, 26.42], [-2.26, 4.42, 26.43], [-8.85, 8.85, 28.05], [-8.86, 4.43, 28.05], [-8.52, 6.64, 29.75], [-0.34, 2.21, 29.74], [-6.15, 6.63, 31.0], [-2.21, 6.65, 7.24], [-2.21, 0.24, 7.25], [-6.64, 8.64, 7.25], [-4.42, 4.43, 9.03], [-4.42, 8.86, 9.03], [-4.44, 2.21, 10.77], [-4.42, 6.64, 10.77], [-2.22, 6.65, 12.22], [-2.22, 2.22, 12.22], [-2.22, 0.0, 13.68], [-6.65, 0.0, 13.68], [-4.43, 4.43, 15.41], [-4.43, 0.0, 15.41], [-4.43, 2.22, 17.14], [-4.43, 6.65, 17.14], [-2.22, 6.65, 18.6], [-2.22, 2.22, 18.6], [-2.22, 0.0, 20.07], [-6.65, 0.0, 20.07], [-4.43, 4.43, 21.79], [-4.43, 0.0, 21.79], [-4.43, 2.22, 23.52], [-4.43, 6.65, 23.52], [-2.22, 6.65, 24.98], [-2.22, 2.22, 24.98], [-2.27, 0.01, 26.43], [-6.58, 8.85, 26.43], [-4.43, 4.42, 28.29], [-4.43, 8.86, 28.33], [-4.98, 2.22, 29.9], [-3.88, 6.63, 29.89], [-2.7, 2.22, 31.0], [-8.82, 4.43, 53.11], [-0.09, 6.82, 53.13], [-8.71, 2.04, 53.13], [-6.52, 7.02, 52.99], [-2.28, 1.85, 52.99], [-4.22, 6.77, 53.24], [-4.58, 2.08, 53.22], [-4.4, 4.43, 53.11], [-6.77, 4.55, 50.94], [-2.03, 4.31, 50.93], [-0.5, 6.72, 50.7], [-8.29, 2.14, 50.7], [-2.08, 0.15, 50.62], [-6.71, 8.72, 50.63], [-4.4, 0.0, 48.92], [-4.58, 2.4, 48.56], [-4.21, 6.46, 48.56], [-2.18, 2.72, 48.44], [-6.61, 6.14, 48.44], [-8.65, 2.4, 48.31], [-0.15, 6.46, 48.31], [-8.83, 0.0, 47.96], [-2.27, 0.12, 46.27], [-6.53, 8.74, 46.27], [-4.88, 2.22, 46.15], [-3.92, 6.65, 46.15], [-6.53, 4.55, 46.03], [-2.27, 4.31, 46.03], [-8.83, 4.43, 44.35], [-0.15, 6.83, 43.99], [-8.65, 2.03, 43.99], [-6.61, 7.15, 43.86], [-2.18, 1.71, 43.87], [-4.21, 6.83, 43.74], [-4.58, 2.03, 43.74], [-4.4, 4.43, 43.38], [-6.7, 4.55, 41.7], [-2.1, 4.31, 41.7], [-0.45, 6.65, 41.58], [-8.35, 2.22, 41.58], [-2.1, 0.12, 41.46], [-6.7, 8.74, 41.46], [-4.4, 0.0, 39.77], [-4.58, 2.4, 39.42], [-4.21, 6.46, 39.42], [-2.18, 2.72, 39.29], [-6.61, 6.14, 39.29], [-8.65, 2.4, 39.17], [-0.15, 6.46, 39.17], [-8.83, 0.0, 38.81], [-2.24, 0.14, 37.08], [-6.57, 8.73, 37.08], [-4.89, 2.22, 37.03], [-3.92, 6.64, 37.03], [-6.6, 4.58, 36.8], [-2.21, 4.28, 36.8], [-8.84, 4.43, 35.0], [-0.28, 6.81, 34.68], [-8.54, 2.05, 34.67], [-6.72, 7.15, 34.77], [-2.11, 1.71, 34.77], [-4.28, 6.82, 34.64], [-4.54, 2.04, 34.64], [-4.41, 4.43, 34.34], [-6.61, 4.79, 32.39], [-2.23, 4.06, 32.39], [-0.61, 6.76, 32.24], [-8.24, 2.1, 32.22], [-2.3, 0.29, 32.28], [-6.55, 8.56, 32.29]], "relaxed_positions_A": [[-6.64, 2.22, 7.24], [-6.64, 4.67, 7.25], [-2.21, 4.21, 7.25], [-8.85, 8.86, 9.03], [-8.85, 4.43, 9.03], [-0.01, 6.64, 10.77], [-8.85, 2.21, 10.77], [-6.65, 2.22, 12.22], [-6.65, 6.65, 12.22], [-6.65, 4.43, 13.68], [-2.22, 4.43, 13.68], [0.0, 0.0, 15.41], [0.0, 4.43, 15.41], [0.0, 6.65, 17.14], [0.0, 2.22, 17.14], [-6.65, 2.22, 18.6], [-6.65, 6.65, 18.6], [-6.65, 4.43, 20.07], [-2.22, 4.43, 20.07], [0.0, 0.0, 21.79], [0.0, 4.43, 21.79], [0.0, 6.65, 23.52], [0.0, 2.22, 23.52], [-6.65, 2.22, 24.98], [-6.65, 6.65, 24.98], [-6.57, 4.44, 26.45], [-2.29, 4.42, 26.45], [-8.86, 8.86, 28.02], [-8.86, 4.43, 28.01], [-8.53, 6.64, 29.74], [-0.32, 2.22, 29.74], [-6.18, 6.64, 30.98], [-2.21, 6.65, 7.24], [-2.21, 0.24, 7.25], [-6.64, 8.64, 7.25], [-4.42, 4.43, 9.03], [-4.42, 8.86, 9.03], [-4.44, 2.21, 10.77], [-4.42, 6.64, 10.77], [-2.22, 6.65, 12.22], [-2.22, 2.22, 12.22], [-2.22, 0.0, 13.68], [-6.65, 0.0, 13.68], [-4.43, 4.43, 15.41], [-4.43, 0.0, 15.41], [-4.43, 2.22, 17.14], [-4.43, 6.65, 17.14], [-2.22, 6.65, 18.6], [-2.22, 2.22, 18.6], [-2.22, 0.0, 20.07], [-6.65, 0.0, 20.07], [-4.43, 4.43, 21.79], [-4.43, 0.0, 21.79], [-4.43, 2.22, 23.52], [-4.43, 6.65, 23.52], [-2.22, 6.65, 24.98], [-2.22, 2.22, 24.98], [-2.29, 0.01, 26.45], [-6.57, 8.85, 26.45], [-4.43, 4.43, 28.34], [-4.43, 8.86, 28.37], [-4.98, 2.23, 29.96], [-3.87, 6.63, 29.95], [-2.67, 2.21, 30.98], [-8.83, 4.43, 53.07], [-0.1, 6.82, 53.09], [-8.72, 2.04, 53.09], [-6.54, 7.02, 52.95], [-2.29, 1.85, 52.95], [-4.23, 6.77, 53.2], [-4.59, 2.08, 53.18], [-4.41, 4.43, 53.07], [-6.79, 4.55, 50.9], [-2.04, 4.31, 50.89], [-0.52, 6.72, 50.66], [-8.31, 2.14, 50.66], [-2.09, 0.15, 50.58], [-6.73, 8.72, 50.59], [-4.41, -0.0, 48.88], [-4.6, 2.4, 48.52], [-4.23, 6.46, 48.52], [-2.2, 2.72, 48.4], [-6.63, 6.14, 48.4], [-8.66, 2.4, 48.27], [-0.17, 6.46, 48.27], [-8.84, -0.0, 47.92], [-2.28, 0.12, 46.23], [-6.54, 8.74, 46.23], [-4.89, 2.22, 46.11], [-3.94, 6.65, 46.11], [-6.54, 4.55, 45.99], [-2.28, 4.31, 45.99], [-8.84, 4.43, 44.31], [-0.16, 6.83, 43.95], [-8.66, 2.03, 43.95], [-6.63, 7.15, 43.83], [-2.2, 1.71, 43.83], [-4.23, 6.83, 43.7], [-4.6, 2.03, 43.7], [-4.41, 4.43, 43.35], [-6.71, 4.55, 41.66], [-2.11, 4.31, 41.66], [-0.46, 6.65, 41.54], [-8.37, 2.22, 41.54], [-2.11, 0.12, 41.42], [-6.71, 8.74, 41.42], [-4.41, -0.0, 39.73], [-4.6, 2.4, 39.38], [-4.23, 6.46, 39.38], [-2.2, 2.72, 39.25], [-6.63, 6.14, 39.25], [-8.66, 2.4, 39.13], [-0.17, 6.46, 39.13], [-8.84, -0.0, 38.77], [-2.26, 0.14, 37.07], [-6.57, 8.72, 37.07], [-4.88, 2.23, 36.99], [-3.94, 6.63, 36.99], [-6.6, 4.58, 36.81], [-2.23, 4.28, 36.82], [-8.84, 4.43, 34.96], [-0.3, 6.8, 34.69], [-8.53, 2.06, 34.68], [-6.73, 7.13, 34.74], [-2.1, 1.73, 34.74], [-4.29, 6.82, 34.61], [-4.54, 2.04, 34.61], [-4.41, 4.43, 34.3], [-6.62, 4.79, 32.42], [-2.22, 4.06, 32.41], [-0.61, 6.77, 32.23], [-8.22, 2.09, 32.22], [-2.28, 0.29, 32.31], [-6.56, 8.56, 32.31]], "largest_force_eV_per_A": 0.026}, "notes_on_the_results": {"warnings": ["CdZnTe₂'s bare levels, and so the dipole, are those of its partly filled plane, and may be far from a real surface's. So may the line-up, where the crystals hardly bond.", "Alone, the slab of CdZnTe₂ has rearranged, moving an atom of Zn by 1.4 Å. Its bare levels are that slab's, and the work is measured against it.", "Alone, the slab of Hg₃S₂Cl₂ has rearranged, moving an atom of Hg by 1.4 Å. Its bare levels are that slab's, and the work is measured against it."]}, "run_times": ["structure search with the learned potential PET-MAD and D3 (134 atoms): 254 s on 16 vCPUs (AMD EPYC).", "r²SCAN+rVV10 potentials and edges of a bulk crystal in our DFT code, 2 runs (4 to 14 atoms): 5 to 8 s each on 16 vCPUs (AMD EPYC).", "HSE06 band edges of a bulk crystal in our DFT code, 2 runs (4 to 14 atoms): 8 to 32 s each on 16 vCPUs (AMD EPYC).", "r²SCAN+rVV10 relaxation of a slab in our DFT code, 5 runs (64 to 134 atoms): 80 to 651 s each on 16 vCPUs (Intel Xeon).", "r²SCAN+rVV10 single point of a slab in our DFT code, 2 runs (134 atoms): 327 to 341 s each on 60 vCPUs (Intel Xeon).", "r²SCAN+rVV10 single point of a slab in our DFT code, 3 runs (64 to 70 atoms): 97 to 205 s each on 16 vCPUs (Intel Xeon)."]}